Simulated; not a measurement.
{"series": "Co clusters on θ-TaN(0001), with a full layer of NH in the places of the next N", "what_changes": "the number of atoms", "about": "These values are gathered from the members' own records, and the series may have further members that aren't given here. A pair of members is compared in the methods that have both. The methods disagree on it if two put it in opposite orders, each by more than any stated margin, and it's otherwise too close to tell if one is within that margin. Signs are counted likewise. A percentage is null where the mean size is within the margin. Agreement between methods doesn't show that they're right.", "quantities": [{"quantity": "heaped less flat, for the whole cluster (positive if flat is lower), in eV", "methods_and_checks": ["Slab DFT in our DFT code, on the lowest flat and heaped clusters that a search with learned potentials and DFT found. Each semilocal method relaxed those, and any hybrid's or VASP's values are single points. A positive binding is a gain. One that breaks or much stretches a bond of the slab counts as reacted, and is used only where no other was found, or where most clusters react. A cluster is heaped if an atom sits on top of others, or stands over 1.2 Å above one and clearly further from the slab, so an upright one counts. Any other is called flat, and can be tilted, puckered or even three-dimensional. Either may be a saddle. This method missed our own marks against measurements. In r²SCAN+rVV10, dimers' binding on metals had a median error of 47% (0.09 eV; always guessing the measured median gives 34%), too strong in 6 of 14, with the right sign in 10 of 11 changes over 0.1 eV. Lone atoms' binding, nearly all on metals, had a median error of 26% (0.53 eV; always guessing the measured median gives 15%), too strong in 21 of 26, with the right sign in 48 of 62 changes over 0.1 eV. Whether the flat cluster of six is the lower gave the observed wetting in 50 of 59 pairs, and wrongly said 'wets' in 9 and 'does not wet' in 0, while guessing that metals alone are wetted gets 50. No nitride, silica or passivated face was among these. The search can miss a form's lowest cluster, and the slab, its mesh or a sheet's cell can be too small. A search of twice the effort from another seed, on 25 random pairs whose surface mostly stays intact, ended over 0.1 eV lower for 8 of 129 structures and as much higher for 1 (by at most 1.2 eV, or 11% of that one's binding against free atoms). It found 6 forms that the first hadn't, and missed 3. With a denser mesh (and a metal one layer thicker) or a wider sheet, the binding per atom of 12 clusters of four against free atoms moved by at most 0.09 eV (2%). Heaped less flat moved by at most 0.11 eV (10% of its mean size), but for one case whose new search missed the lowest heap, by 2.0 eV."], "members": [{"member": "3 atoms", "note": "Its own record lists doubts.", "PBEsol": 2.06, "r²SCAN+rVV10": 0.82, "RPBE": 1.28}, {"member": "4 atoms", "note": "A reacted structure lies 1.8 eV lower in PBEsol. Its own record lists doubts.", "PBEsol": -0.02, "r²SCAN+rVV10": -0.4}, {"member": "5 atoms", "note": "A reacted structure lies 1.7 eV lower in PBEsol. Its own record lists doubts.", "PBEsol": -0.73, "r²SCAN+rVV10": -1.05}], "agreement": {"margin": 0.05, "r²SCAN+rVV10 against PBEsol": {"on_each_member's_sign": {"agree": 2, "disagree": 0, "too_close_to_tell": 1}, "on_each_pair's_order": {"agree": 3, "disagree": 0}, "mean_difference": -0.647, "mean_absolute_difference_as_percent_of_the_mean_size": 69.0, "mean_absolute_difference_in_changes_between_members_as_percent_of_their_mean_size": 33.0}}}, {"quantity": "energy per atom over the bulk metal, in eV", "methods_and_checks": ["Slab DFT in our DFT code, on the lowest flat and heaped clusters that a search with learned potentials and DFT found. Each semilocal method relaxed those, and any hybrid's or VASP's values are single points. A positive binding is a gain. One that breaks or much stretches a bond of the slab counts as reacted, and is used only where no other was found, or where most clusters react. A cluster is heaped if an atom sits on top of others, or stands over 1.2 Å above one and clearly further from the slab, so an upright one counts. Any other is called flat, and can be tilted, puckered or even three-dimensional. Either may be a saddle. This method missed our own marks against measurements. In r²SCAN+rVV10, dimers' binding on metals had a median error of 47% (0.09 eV; always guessing the measured median gives 34%), too strong in 6 of 14, with the right sign in 10 of 11 changes over 0.1 eV. Lone atoms' binding, nearly all on metals, had a median error of 26% (0.53 eV; always guessing the measured median gives 15%), too strong in 21 of 26, with the right sign in 48 of 62 changes over 0.1 eV. Whether the flat cluster of six is the lower gave the observed wetting in 50 of 59 pairs, and wrongly said 'wets' in 9 and 'does not wet' in 0, while guessing that metals alone are wetted gets 50. No nitride, silica or passivated face was among these. The search can miss a form's lowest cluster, and the slab, its mesh or a sheet's cell can be too small. A search of twice the effort from another seed, on 25 random pairs whose surface mostly stays intact, ended over 0.1 eV lower for 8 of 129 structures and as much higher for 1 (by at most 1.2 eV, or 11% of that one's binding against free atoms). It found 6 forms that the first hadn't, and missed 3. With a denser mesh (and a metal one layer thicker) or a wider sheet, the binding per atom of 12 clusters of four against free atoms moved by at most 0.09 eV (2%). Heaped less flat moved by at most 0.11 eV (10% of its mean size), but for one case whose new search missed the lowest heap, by 2.0 eV."], "members": [{"member": "3 atoms", "note": "Its own record lists doubts.", "PBEsol": 1.51, "r²SCAN+rVV10": 1.73, "RPBE": 1.69}, {"member": "4 atoms", "note": "A reacted structure lies 1.8 eV lower in PBEsol. Its own record lists doubts.", "PBEsol": 1.88, "r²SCAN+rVV10": 1.92, "RPBE": 1.91}, {"member": "5 atoms", "note": "A reacted structure lies 1.7 eV lower in PBEsol. Its own record lists doubts.", "PBEsol": 2.01, "r²SCAN+rVV10": 2.03, "RPBE": 1.94}, {"member": "6 atoms", "note": "A reacted structure lies 1.6 eV lower in PBEsol. Its own record lists doubts.", "PBEsol": 2.0, "r²SCAN+rVV10": 2.02, "RPBE": 1.92}], "agreement": {"margin": 0.04, "r²SCAN+rVV10 against PBEsol": {"on_each_member's_sign": {"agree": 4, "disagree": 0}, "on_each_pair's_order": {"agree": 5, "disagree": 0, "too_close_to_tell": 1}, "mean_difference": 0.075, "mean_absolute_difference_as_percent_of_the_mean_size": 4.1, "mean_absolute_difference_in_changes_between_members_as_percent_of_their_mean_size": 38.3}, "RPBE against PBEsol": {"on_each_member's_sign": {"agree": 4, "disagree": 0}, "on_each_pair's_order": {"agree": 3, "disagree": 0, "too_close_to_tell": 3}, "mean_difference": 0.015, "mean_absolute_difference_as_percent_of_the_mean_size": 4.9, "mean_absolute_difference_in_changes_between_members_as_percent_of_their_mean_size": 54.3}}}, {"quantity": "binding of the last atom, against a lone adatom, in eV", "methods_and_checks": ["Slab DFT in our DFT code, on the lowest flat and heaped clusters that a search with learned potentials and DFT found. Each semilocal method relaxed those, and any hybrid's or VASP's values are single points. A positive binding is a gain. One that breaks or much stretches a bond of the slab counts as reacted, and is used only where no other was found, or where most clusters react. A cluster is heaped if an atom sits on top of others, or stands over 1.2 Å above one and clearly further from the slab, so an upright one counts. Any other is called flat, and can be tilted, puckered or even three-dimensional. Either may be a saddle. This method missed our own marks against measurements. In r²SCAN+rVV10, dimers' binding on metals had a median error of 47% (0.09 eV; always guessing the measured median gives 34%), too strong in 6 of 14, with the right sign in 10 of 11 changes over 0.1 eV. Lone atoms' binding, nearly all on metals, had a median error of 26% (0.53 eV; always guessing the measured median gives 15%), too strong in 21 of 26, with the right sign in 48 of 62 changes over 0.1 eV. Whether the flat cluster of six is the lower gave the observed wetting in 50 of 59 pairs, and wrongly said 'wets' in 9 and 'does not wet' in 0, while guessing that metals alone are wetted gets 50. No nitride, silica or passivated face was among these. The search can miss a form's lowest cluster, and the slab, its mesh or a sheet's cell can be too small. A search of twice the effort from another seed, on 25 random pairs whose surface mostly stays intact, ended over 0.1 eV lower for 8 of 129 structures and as much higher for 1 (by at most 1.2 eV, or 11% of that one's binding against free atoms). It found 6 forms that the first hadn't, and missed 3. With a denser mesh (and a metal one layer thicker) or a wider sheet, the binding per atom of 12 clusters of four against free atoms moved by at most 0.09 eV (2%). Heaped less flat moved by at most 0.11 eV (10% of its mean size), but for one case whose new search missed the lowest heap, by 2.0 eV."], "members": [{"member": "4 atoms", "note": "A reacted structure lies 1.8 eV lower in PBEsol. Its own record lists doubts.", "PBEsol": -0.75, "r²SCAN+rVV10": -0.55, "RPBE": -0.19}, {"member": "5 atoms", "note": "A reacted structure lies 1.7 eV lower in PBEsol. Its own record lists doubts.", "PBEsol": -0.32, "r²SCAN+rVV10": -0.52, "RPBE": 0.29}, {"member": "6 atoms", "note": "A reacted structure lies 1.6 eV lower in PBEsol. Its own record lists doubts.", "PBEsol": 0.26, "r²SCAN+rVV10": -0.04, "RPBE": 0.5}], "agreement": {"margin": 0.05, "r²SCAN+rVV10 against PBEsol": {"on_each_member's_sign": {"agree": 2, "disagree": 0, "too_close_to_tell": 1}, "on_each_pair's_order": {"agree": 2, "disagree": 0, "too_close_to_tell": 1}, "mean_difference": -0.1, "mean_absolute_difference_as_percent_of_the_mean_size": 52.6, "mean_absolute_difference_in_changes_between_members_as_percent_of_their_mean_size": 49.5}, "RPBE against PBEsol": {"on_each_member's_sign": {"agree": 2, "disagree": 1}, "on_each_pair's_order": {"agree": 3, "disagree": 0}, "mean_difference": 0.47, "mean_absolute_difference_as_percent_of_the_mean_size": 106.0, "mean_absolute_difference_in_changes_between_members_as_percent_of_their_mean_size": 36.6}}}]}